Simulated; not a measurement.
{"series": "Substitutional Ti at the 1/2⟨110⟩ edge dislocation in fcc elements", "what_changes": "the host", "about": "These values are gathered from the members' own records, and the series may have further members that aren't given here. A pair of members is compared in the methods that have both. The methods disagree on it if two put it in opposite orders, each by more than any stated margin, and it's otherwise too close to tell if one is within that margin. Signs are counted likewise. A percentage is null where the mean size is within the margin. Agreement between methods doesn't show that they're right.", "quantities": [{"quantity": "the binding energy at the best place found, in eV (positive for attraction)", "methods_and_checks": ["Plane-wave PAW DFT, on periodic arrays of dislocations 1 to 4 nm apart. PBEsol relaxed the structures, or RPBE those of Fe, Co and Ni, and the other methods are single points. This kind of calculation narrowly missed its check against measurements. r²SCAN gave 9 of 13 bindings within a factor of 1.5 (median error 18%), while H in Al, N in Fe, O in Ta and Ag in Al were 36 to 70% too weak. Differences between like cases had 13 of 16 signs right, but a median error of 53%, where 50% was allowed. That covers only the hosts Al, Fe, Ni, Cu, Ag, Ta and W."], "members": [{"member": "Al", "note": "Its record lists doubts.", "PBEsol": -0.01, "r²SCAN": 0.0, "RPBE": -0.02}, {"member": "Ni"}, {"member": "Cu"}, {"member": "Rh"}, {"member": "Pd", "note": "Its record lists doubts.", "PBEsol": 0.0, "RPBE": -0.03}, {"member": "Ag", "note": "Its record lists doubts.", "PBEsol": 0.0, "r²SCAN": -0.02, "RPBE": -0.01}, {"member": "Ir"}, {"member": "Pt", "note": "Its record lists doubts.", "PBEsol": -0.05, "r²SCAN": -0.08, "RPBE": -0.05}, {"member": "Au", "note": "Its record lists doubts.", "PBEsol": -0.03, "r²SCAN": 0.0, "RPBE": 0.01}]}]}